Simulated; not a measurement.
{"formula": "SrInAsO", "space_group": "P6_3mc", "property": "phonon spectrum", "method": {"name": "harmonic phonons by finite displacements in r²SCAN", "program": "The DFT code for the forces and phonopy 4.13 for the interpolation, with our own scripts for the force constants and sums", "known_error": "In our tests of r²SCAN on insulators without moments, the highest optical frequency at Γ, without any longitudinal shift, was typically 1.3% from the measured one (91 crystals) and the entropy at 298 K 1.2% (62), with nine in ten within about 6 and 4%, but one soft polar mode was 30% too low."}, "notes": ["The force constants are from frozen waves at 4 distinct wavevectors, on a superlattice that is at least 8 Å across.", "The LO–TO splitting is from Born charges and ε∞ found by perturbation theory with r²SCAN.", "On a superlattice under 10 Å across the displacements may be off by 5% or more, since it has few of the long waves on which they rest.", "The sums over the modes are given whether or not the crystal survives to each temperature, and leave out anharmonicity and thermal expansion.", "An instability between the calculated wavevectors could be missed, as could a weak one to a uniform strain.", "The Debye temperature is that of a Debye spectrum with the same mean frequency, and can lie far from the usual one, which rests on the sound waves.", "The dispersion's lines are in the reciprocal axes of the conventional cell, and run from Γ up to the wave that doubles the primitive cell. A point with * is interpolated, which is least sure for the lowest branches, and can make a real mode imaginary. At ζ = 0 the longitudinal modes have their shift for that direction. On a superlattice under 10 Å across, a low mode with * can be off by half or more, as one was in our test of HfVGe.", "The remaining notes are on the crystal's structure and ground state.", "The gap of an oxide of Zn, Cd, In or tetravalent Sn in r²SCAN is often half the real one."], "structure": {"cell": {"a": 4.184, "c": 12.24}, "sites": [["Sr", "2b", "1/3", "2/3", 0], ["In", "2a", 0, 0, 0.224], ["As", "2b", "1/3", "2/3", 0.3059], ["O", "2a", 0, 0, 0.0539]], "relaxed_in": "r²SCAN", "starting_structure": "a guess, made by putting other elements into another crystal's structure, and relaxing or resizing it with learned potentials"}, "values": {"has_imaginary_modes": false, "highest_frequency_cm-1": 559, "optical_frequencies_at_gamma_cm-1": [48, 48, 71, 71, 82, 85, 85, 121, 125, 187, 194, 208, 208, 208, 208, 272, 272, 276, 276, 488, 559], "frequencies_at_zone_boundary_cm-1": {"A": [31, 31, 31, 31, 51, 51, 80, 80, 80, 80, 145, 145, 192, 192, 208, 208, 208, 208, 274, 274, 274, 274, 559, 559], "M": [54, 59, 65, 69, 86, 90, 102, 109, 118, 120, 158, 168, 188, 190, 212, 212, 222, 223, 263, 264, 323, 340, 478, 479], "L": [56, 56, 68, 68, 89, 89, 106, 106, 119, 119, 162, 162, 190, 190, 212, 212, 223, 223, 264, 264, 332, 332, 478, 478]}, "dispersion_cm-1": {"(ζ, 0, 0)": {"ζ = 0": [0, 0, 0, 48, 48, 71, 71, 82, 85, 86, 121, 125, 187, 194, 208, 208, 208, 225, 272, 276, 276, 326, 488, 559], "ζ = 1/8*": [25, 30, 48, 49, 59, 66, 77, 87, 98, 102, 119, 120, 176, 183, 208, 209, 220, 227, 271, 274, 297, 329, 486, 535], "ζ = 1/4*": [45, 50, 54, 63, 69, 83, 92, 93, 114, 122, 126, 134, 170, 179, 210, 210, 228, 228, 268, 270, 316, 334, 482, 500], "ζ = 3/8*": [53, 56, 62, 67, 83, 89, 99, 104, 115, 125, 150, 156, 182, 185, 211, 211, 225, 227, 265, 266, 322, 339, 480, 483], "ζ = 1/2": [54, 59, 65, 69, 86, 90, 102, 109, 118, 120, 158, 168, 188, 190, 212, 212, 222, 223, 263, 264, 323, 340, 478, 479]}, "(ζ, ζ, 0)": {"ζ = 0": [0, 0, 0, 48, 48, 71, 71, 82, 85, 86, 121, 125, 187, 194, 208, 208, 208, 225, 272, 276, 276, 326, 488, 559], "ζ = 1/6*": [56, 59, 61, 63, 70, 82, 102, 103, 112, 122, 132, 138, 171, 179, 212, 212, 226, 227, 271, 272, 317, 332, 481, 493], "ζ = 1/4*": [54, 73, 75, 82, 84, 86, 110, 117, 127, 129, 152, 153, 180, 181, 216, 217, 221, 221, 277, 281, 312, 325, 479, 479], "ζ = 1/3*": [62, 62, 78, 86, 97, 97, 112, 112, 144, 144, 149, 152, 180, 180, 214, 216, 221, 221, 295, 295, 303, 303, 476, 479], "ζ = 1/2": [54, 59, 65, 69, 86, 90, 102, 109, 118, 120, 158, 168, 188, 190, 212, 212, 222, 223, 263, 264, 323, 340, 478, 479]}, "(0, 0, ζ)": {"ζ = 0": [0, 0, 0, 48, 48, 71, 71, 82, 85, 85, 125, 160, 187, 194, 208, 208, 208, 208, 272, 272, 276, 276, 558, 559], "ζ = 1/8*": [8, 8, 13, 47, 47, 72, 72, 79, 85, 85, 127, 159, 187, 194, 208, 208, 208, 208, 273, 273, 276, 276, 558, 559], "ζ = 1/4*": [16, 16, 26, 43, 43, 72, 74, 74, 84, 84, 132, 156, 189, 194, 208, 208, 208, 208, 273, 273, 276, 276, 558, 559], "ζ = 3/8*": [23, 23, 37, 37, 39, 62, 77, 77, 82, 82, 139, 151, 190, 193, 208, 208, 208, 208, 274, 274, 275, 275, 558, 559], "ζ = 1/2": [31, 31, 31, 31, 51, 51, 80, 80, 80, 80, 145, 145, 192, 192, 208, 208, 208, 208, 274, 274, 274, 274, 559, 559]}}, "density_of_states": {"bin_width_cm-1": 40, "percent_of_modes": [1, 17, 19, 12, 9, 17, 7, 4, 5, 0, 0, 4, 4, 0]}, "mean_frequency_cm-1": 189, "mean_frequency_by_element_cm-1": {"Sr": 117, "In": 137, "As": 160, "O": 341}, "debye_temperature_of_the_mean_frequency_K": 362, "widest_gap_cm-1": 136, "branch_groups": [{"branches": 14, "range_cm-1": [0, 194], "kinetic_energy_percent": {"Sr": 41, "In": 33, "As": 24}}, {"branches": 4, "range_cm-1": [208, 228], "kinetic_energy_percent": {"As": 67, "In": 31}}, {"branches": 4, "range_cm-1": [263, 340], "kinetic_energy_percent": {"O": 93}}, {"branches": 2, "range_cm-1": [476, 559], "kinetic_energy_percent": {"O": 91}}], "zero_point_energy_meV_per_atom": 35.1, "vibrational_free_energy_meV_per_atom": {"50 K": 34, "100 K": 30, "200 K": 10, "298 K": -20, "600 K": -153, "1000 K": -390}, "vibrational_entropy_J_per_K_mol_atoms": {"50 K": 4.4, "100 K": 12.3, "200 K": 24.8, "298 K": 33.6, "600 K": 50.2, "1000 K": 62.7}, "isochoric_heat_capacity_J_per_K_mol_atoms": {"50 K": 7.8, "100 K": 15.0, "200 K": 20.9, "298 K": 22.8, "600 K": 24.4, "1000 K": 24.7}, "isochoric_specific_heat_at_298_K_J_per_g_K": 0.311, "mean_on_site_force_constant_N_per_m": {"Sr": 83, "In": 179, "As": 132, "O": 121}, "rms_displacement_along_one_axis_at_298_K_Å": {"Sr": 0.103, "In": 0.1, "As": 0.1, "O": 0.105}, "rms_displacement_along_one_axis_at_0_K_Å": {"Sr": 0.044, "In": 0.039, "As": 0.043, "O": 0.062}, "rms_displacement_by_axis_at_298_K_Å": {"Sr": {"c": 0.115, "perpendicular to c": 0.096}, "In": {"c": 0.097, "perpendicular to c": 0.101}, "As": {"c": 0.109, "perpendicular to c": 0.096}, "O": {"c": 0.099, "perpendicular to c": 0.107}}}, "ground_state": {"method": "r²SCAN", "program": "dft", "energy_above_hull_meV_per_atom": 1, "magnetic_order": "none"}, "notes_on_the_results": {"notes": ["The optical frequencies at Γ are without the shift of the longitudinal modes, which takes none above the highest.", "The zone's boundary is listed only where a wave doubles the cell. The softest mode there has 42% of its kinetic energy on In, 27% on Sr and 26% on As, and moves the atoms mostly perpendicular to c."]}, "run_times": {"this_property": ["r²SCAN single point (8 atoms, 256 k-points): 16 s on 4 vCPUs (AMD EPYC).", "r²SCAN single point, 28 runs: from 10 s (8 atoms, 256 k-points) to 33 s (16 atoms, 128 k-points) on 16 vCPUs (AMD EPYC), summing to 9.4 min.", "r²SCAN DFPT permittivity and Born charges with their ground state (8 atoms, 192 k-points, 845-point k-mesh for the density and further k-points of its own for the field's response): 63 s on 16 vCPUs (AMD EPYC).", "phonopy, phonon spectrum and thermal properties from given force constants (8 atoms): 2 s on 4 vCPUs (AMD EPYC).", "phonopy, phonon density of states from given force constants (8 atoms): 2 s on 4 vCPUs (AMD EPYC).", "phonopy, phonon dispersion from given force constants (8 atoms): 2 s on 4 vCPUs (AMD EPYC).", "Together these used 2.8 vCPU-hours."]}}